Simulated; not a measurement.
{"formula": "Cs3AgF7", "space_group": "P4/mbm", "property": "lattice thermal conductivity", "of": {"temperature_K": 300}, "method": {"name": "harmonic phonons by finite displacements in r²SCAN", "program": "Our DFT code for the forces and phonopy 4.13 for the interpolation, with our own scripts for the force constants and sums", "known_error": "In our tests of r²SCAN, 11 of 136 crystals with a measured structure had an imaginary mode, and in 7 crystals whose lowest mode was at 20i to 73i cm⁻¹, VASP's lay within 9 cm⁻¹ of it."}, "notes": ["The electrons are smeared by 0.15 eV, which weakens any anomaly that comes from the Fermi surface.", "The k-points can move a metal's low modes far: in our tests a denser mesh raised one by half in one metal, and made a large imaginary one real in another.", "The spectrum is that of this magnetic state, and weak moments that the real metal lacks could hide an instability.", "The remaining notes are on the crystal's structure and ground state.", "Without a U, r²SCAN can turn an insulating oxide or halide with moments into a metal.", "r²SCAN can give a metal moments that are too large, or that the real one lacks, and can choose the wrong order."], "caution": "Some of these results are doubtful; see the notes after them.", "values": {"conductivity_W_per_m_K": null}, "structure": {"cell": {"a": 8.369, "c": 6.459}, "sites": [["Cs", "2a", 0, 0, 0], ["Cs", "4h", 0.1852, 0.6852, 0.5], ["Ag", "2d", 0, 0.5, 0], ["F", "2b", 0, 0, 0.5], ["F", "4g", 0.1607, 0.6607, 0], ["F", "8k", 0.3805, 0.8805, 0.2239]], "relaxed_in": "r²SCAN", "starting_structure": "a guess, made by putting other elements into another crystal's structure, and relaxing or resizing it with learned potentials"}, "ground_state": {"method": "r²SCAN", "program": "our DFT code", "energy_above_hull_meV_per_atom": 0, "magnetic_order": "ferromagnetic", "kind_of_order_is_decided_in_this_method": false}, "notes_on_the_results": {"notes": ["No conductivity was calculated, since the Boltzmann equation needs every phonon to be real.", "The imaginary modes weren't calculated again with more k-points, although too few can make one where the bands are steep.", "There are imaginary modes at 6 of the 6 wavevectors that were calculated. The lowest calculated mode is 117i cm⁻¹ at M. It has 98% of its kinetic energy on F, and moves the atoms mostly along c. F moves furthest. So in r²SCAN the crystal would distort at 0 K, but that functional can invent such a mode in a magnetic metal. In our test it gave a stable ferromagnet (hcp Co) a mode of about 250i cm⁻¹ in two codes, where PBEsol has a real one at 266 cm⁻¹.", "The remaining notes are on the crystal's structure and ground state.", "The magnetic order is undecided, since the lowest states are too close to rank with confidence."]}, "run_times": {"this_property": ["Our DFT code, r²SCAN single point, 53 runs (spin-polarised): from 40 s (22 atoms, 128 k-points) to 8.3 min (44 atoms, 4×4×4 k-mesh) on 16 vCPUs, summing to 3.4 h.", "phonopy, phonon spectrum and thermal properties from given force constants (22 atoms): 2 s on 4 vCPUs (AMD EPYC).", "phonopy, phonon density of states from given force constants (22 atoms): 2 s on 4 vCPUs (AMD EPYC).", "Together these used 55 vCPU-hours."]}}